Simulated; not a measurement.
{"material": "Fm-3m K₂Te(111) on F-43m AlP(110)", "family": "junctions of semiconductors and insulators", "design": {"substrate": "AlP", "film": "K2Te", "fit": 1}, "method": "One abrupt interface between two stoichiometric slabs in vacuum, at 0 K, with the film strained to the substrate. Indices are on the axes of each space group's standard setting. Each crystal was relaxed beforehand in r²SCAN+rVV10 in VASP. The learned potential PET-MAD ranked its faces and endings, and with D3 chose the arrangement, and but for magnetic metals and some other magnets set the film's thinning and inner displacements and each slab's far face, which DFT holds as they are. r²SCAN+rVV10 in our DFT code (PAW, 480 eV, dipole correction) relaxed up to 6 Å on each side of the interface, and the same atoms of each slab alone, for up to three pairs of endings. The values are those of the pair with the highest work of separation less the cost of its two cuts, which is the potential's less what the bare slabs gain in DFT. Band edges are those of the unstrained bulk crystals in HSE06, plus any spin–orbit shift from r²SCAN in VASP, lined up by the atoms' potentials in each slab's middle, and followed to the interface along any field there.", "check_against_measurements": {"summary": "The valence offsets were compared with published measurements on 103 pairs, whatever face was measured, and the conduction offsets on 40, many of them derived from measured gaps. They were 0.91 and 0.93 eV off (root mean square). Half of the valence offsets were within 0.38 eV, but 19 missed by over 1 eV, and the worst by 3.9 eV. Sorted afterwards, those with a face that is said to be made neutral by a partly filled plane, or with a warning of a field, did no better than predicting no change, and those with a gap of over 6 eV were about 1.2 eV off. The work and the dipole are unchecked. About a fifth of the library was added after this comparison: most of its magnets, ordered alloys and semimetals, every crystal of over 24 atoms, and those with Pr, Nd or a noble gas.", "properties": {"valence offset": {"bar": "missed, with a mean error in a change of 0.92 eV, against a bar of 0.35 and 1.76 for predicting no change", "least_change_taken_as_resolved": "0.95 eV"}, "conduction offset": {"bar": "missed, with a mean error in a change of 0.70 eV, against a bar of 0.35 and 1.42 for predicting no change", "least_change_taken_as_resolved": "0.95 eV"}}}, "known_limit": "Our DFT code often warns that a k-mesh, which is shifted off Γ, lacks the crystal's symmetry. For 107 bulk crystals with that warning, the HSE06 gaps were within 0.1 eV of VASP's. Its effect on the slabs is untested.", "warnings": ["Nothing tests how far the two crystals would react in time, or whether this interface could be grown. Other faces, endings or oxygen contents can give very different values."], "substrate": {"formula": "AlP", "space_group": "F-43m", "lattice_lengths_A": [5.464, 5.464, 5.464], "face": "(110)", "cells_in_the_ending": 1, "outer_planes_before_relaxing": "AlP, AlP at 1.9 Å", "on_the_relaxed_bare_face": "each element's outermost atom lies at a depth of 0.0 Å for P and 0.6 Å for Al", "hse06_gap_eV": 2.27, "r2scan_rvv10_gap_without_spin_orbit_coupling_eV": 1.86, "spin_orbit_coupling_included": false, "bare_ionisation_energy_eV": 6.29, "bare_electron_affinity_eV": 4.03}, "film": {"formula": "K2Te", "space_group": "Fm-3m", "lattice_lengths_A": [8.131, 8.131, 8.131], "face": "(111)", "cells_in_the_ending": 1, "outer_planes_before_relaxing": "K, Te at 1.2 Å, K at 2.3 Å", "on_the_relaxed_bare_face": "each element's outermost atom lies at a depth of 0.0 Å for K and 1.2 Å for Te", "note": "The lattice lengths are the unstrained crystal's, and the bare levels the strained film's.", "hse06_gap_eV": 2.78, "r2scan_rvv10_gap_without_spin_orbit_coupling_eV": 2.53, "spin_orbit_coupling_included": true, "bare_ionisation_energy_eV": 3.47, "bare_electron_affinity_eV": 0.68}, "fit": "4 cells of K₂Te(111) on 5 of AlP(110), with [10-1] along [001], in 105.5 Å² and 148 atoms; the film is strained by −3.0% and −5.0% in the plane and +3.5% along its normal", "values": {"valence_offset_eV": 1.72, "conduction_offset_eV": 2.24, "work_of_separation_J_per_m2": 0.19, "shortest_distance_across_A": 3.23, "interface_dipole_eV": -1.1, "alignment": "staggered (type II), with the lower conduction edge in AlP and the higher valence edge in K₂Te"}, "standard_errors": {}, "definitions": {"valence_offset_eV": "The film's valence edge less the substrate's.", "conduction_offset_eV": "The film's conduction edge less the substrate's.", "work_of_separation_J_per_m2": "The energy to part the interface into two relaxed slabs, with the film still strained.", "shortest_distance_across_A": "The shortest distance between an atom of the substrate and one of the film.", "interface_dipole_eV": "How far joining raises the film's levels against the substrate's, from where a common vacuum level puts them."}, "search": ["the learned potential PET-MAD, with D3's dispersion, relaxed 32 placings, and has a work of separation of 0.27 J/m² for this one", "AlP ends, before relaxing and in one cell of its face, in AlP, AlP at 1.9 Å", "K₂Te ends, before relaxing and in one cell of its face, in K, Te at 1.2 Å, K at 2.3 Å"], "other_endings": [], "bonding": "shortest distance across 3.23 Å (K–P, the film's atom first); contacts within 1.17 times their covalent radii and 0.7 Å of both atoms' shortest: K–P 4.7 per nm² at 3.23–3.62 Å, K–Al 0.9 per nm² at 3.69 Å", "structure": {"cell_A": [[0.0, 5.464, 0.0], [-19.317, 0.0, 0.0], [0.0, 0.0, 51.2]], "symbols": "Al P Al P Al P Al P Al P Al P Al P Al P Al P Al P Al P Al P Al P Al P Al P Al P Al P Al P Al P Al P Al P Al P Al P Al P Al P Al P Al P Al P Al P Al P Al P Al P Al P Al P Al P Al P Al P Al P Al P Al P Al P Al P Al P Al P Al P Al P Al P Al P Al P Al P K Te K K Te K K Te K K Te K K Te K K Te K K Te K K Te K K Te K K Te K K Te K K Te K K Te K K Te K K Te K K Te K", "substrate_atoms": 100, "positions_from_the_learned_potential_A": [[-13.53, 2.33, 7.31], [-15.46, 1.22, 6.7], [-15.45, 0.0, 8.73], [-13.52, 4.1, 8.82], [-13.52, 2.72, 10.76], [-15.45, 1.34, 10.72], [-15.45, 0.0, 12.67], [-13.52, 4.1, 12.67], [-13.52, 2.73, 14.6], [-15.45, 1.37, 14.6], [-15.45, 0.0, 16.53], [-13.52, 4.1, 16.53], [-13.52, 2.73, 18.46], [-15.45, 1.37, 18.46], [-15.45, 5.45, 20.34], [-13.52, 4.08, 20.41], [-13.53, 2.74, 22.38], [-15.45, 1.38, 22.28], [-15.46, 5.04, 23.72], [-13.55, 3.95, 24.43], [-9.66, 2.33, 7.31], [-11.6, 1.22, 6.7], [-11.59, 0.0, 8.73], [-9.66, 4.1, 8.82], [-9.66, 2.72, 10.76], [-11.59, 1.34, 10.72], [-11.59, 0.0, 12.67], [-9.66, 4.1, 12.67], [-9.66, 2.73, 14.6], [-11.59, 1.37, 14.6], [-11.59, 0.0, 16.53], [-9.66, 4.1, 16.53], [-9.66, 2.73, 18.46], [-11.59, 1.37, 18.46], [-11.59, 5.46, 20.36], [-9.66, 4.08, 20.42], [-9.66, 2.74, 22.4], [-11.6, 1.37, 22.32], [-11.62, 5.04, 23.79], [-9.67, 3.98, 24.45], [-5.8, 2.33, 7.31], [-7.73, 1.22, 6.7], [-7.73, 0.0, 8.73], [-5.8, 4.1, 8.82], [-5.79, 2.72, 10.76], [-7.73, 1.34, 10.72], [-7.73, 0.0, 12.67], [-5.8, 4.1, 12.67], [-5.8, 2.73, 14.6], [-7.73, 1.37, 14.6], [-7.73, 0.0, 16.53], [-5.8, 4.1, 16.53], [-5.8, 2.73, 18.46], [-7.73, 1.37, 18.46], [-7.73, 5.45, 20.36], [-5.8, 4.08, 20.42], [-5.8, 2.72, 22.37], [-7.74, 1.37, 22.31], [-7.73, 5.07, 23.82], [-5.79, 3.96, 24.4], [-1.94, 2.33, 7.31], [-3.87, 1.22, 6.7], [-3.86, 0.0, 8.73], [-1.93, 4.1, 8.82], [-1.93, 2.72, 10.76], [-3.86, 1.34, 10.72], [-3.86, 0.0, 12.67], [-1.93, 4.1, 12.67], [-1.93, 2.73, 14.6], [-3.86, 1.37, 14.6], [-3.86, 0.0, 16.53], [-1.93, 4.1, 16.53], [-1.93, 2.73, 18.46], [-3.86, 1.37, 18.46], [-3.86, 5.45, 20.36], [-1.93, 4.08, 20.41], [-1.93, 2.74, 22.38], [-3.85, 1.37, 22.31], [-3.85, 5.05, 23.79], [-1.91, 3.97, 24.43], [-17.39, 2.33, 7.31], [-0.0, 1.22, 6.7], [-0.0, 0.0, 8.73], [-17.39, 4.1, 8.82], [-17.38, 2.72, 10.76], [-19.32, 1.34, 10.72], [0.0, 0.0, 12.67], [-17.39, 4.1, 12.67], [-17.39, 2.73, 14.6], [0.0, 1.37, 14.6], [0.0, 0.0, 16.53], [-17.39, 4.1, 16.53], [-17.39, 2.73, 18.46], [0.0, 1.37, 18.46], [-19.31, 5.45, 20.35], [-17.38, 4.08, 20.42], [-17.38, 2.73, 22.38], [-19.32, 1.38, 22.3], [-19.3, 5.04, 23.75], [-17.38, 3.96, 24.43], [-9.16, 4.67, 44.5], [-12.37, 4.67, 43.26], [-10.74, 1.94, 41.95], [-12.39, 4.67, 39.67], [-10.76, 1.94, 38.39], [-9.13, 4.67, 37.12], [-10.78, 1.94, 34.81], [-9.15, 4.67, 33.54], [-12.35, 4.67, 32.26], [-9.2, 4.64, 29.93], [-12.36, 4.72, 28.73], [-10.75, 2.05, 27.23], [-4.33, 1.94, 44.5], [-7.54, 1.94, 43.26], [-5.91, 4.67, 41.95], [-7.56, 1.94, 39.67], [-5.93, 4.67, 38.39], [-4.3, 1.93, 37.12], [-5.95, 4.67, 34.81], [-4.32, 1.94, 33.54], [-7.52, 1.93, 32.26], [-4.34, 1.96, 29.93], [-7.58, 1.87, 28.74], [-5.93, 4.6, 27.56], [-18.82, 4.67, 44.5], [-2.71, 4.67, 43.26], [-1.08, 1.94, 41.95], [-2.73, 4.67, 39.67], [-1.1, 1.94, 38.39], [-18.79, 4.67, 37.12], [-1.12, 1.94, 34.81], [-18.81, 4.67, 33.54], [-2.7, 4.67, 32.26], [-18.84, 4.62, 29.93], [-2.71, 4.72, 28.76], [-1.08, 2.02, 27.27], [-13.99, 1.94, 44.5], [-17.19, 1.94, 43.26], [-15.57, 4.67, 41.95], [-17.22, 1.94, 39.67], [-15.59, 4.67, 38.39], [-13.96, 1.93, 37.12], [-15.61, 4.67, 34.81], [-13.98, 1.94, 33.54], [-17.18, 1.93, 32.26], [-13.98, 1.96, 29.92], [-17.21, 1.85, 28.78], [-15.59, 4.54, 27.41]], "relaxed_positions_A": [[-13.53, 2.33, 7.31], [-15.46, 1.22, 6.7], [-15.45, 0.0, 8.73], [-13.52, 4.1, 8.82], [-13.52, 2.72, 10.76], [-15.45, 1.34, 10.72], [-15.45, 0.0, 12.67], [-13.52, 4.1, 12.67], [-13.52, 2.73, 14.6], [-15.45, 1.37, 14.6], [-15.45, 0.0, 16.53], [-13.52, 4.1, 16.53], [-13.52, 2.73, 18.46], [-15.45, 1.37, 18.46], [-15.45, 5.44, 20.36], [-13.51, 4.07, 20.42], [-13.53, 2.75, 22.41], [-15.45, 1.37, 22.28], [-15.46, 5.05, 23.75], [-13.56, 3.94, 24.45], [-9.66, 2.33, 7.31], [-11.6, 1.22, 6.7], [-11.59, 0.0, 8.73], [-9.66, 4.1, 8.82], [-9.66, 2.72, 10.76], [-11.59, 1.34, 10.72], [-11.59, 0.0, 12.67], [-9.66, 4.1, 12.67], [-9.66, 2.73, 14.6], [-11.59, 1.37, 14.6], [-11.59, 0.0, 16.53], [-9.66, 4.1, 16.53], [-9.66, 2.73, 18.46], [-11.59, 1.37, 18.46], [-11.59, 5.46, 20.39], [-9.66, 4.07, 20.42], [-9.67, 2.75, 22.43], [-11.6, 1.37, 22.35], [-11.62, 5.06, 23.88], [-9.67, 3.97, 24.46], [-5.8, 2.33, 7.31], [-7.73, 1.22, 6.7], [-7.73, 0.0, 8.73], [-5.8, 4.1, 8.82], [-5.79, 2.72, 10.76], [-7.73, 1.34, 10.72], [-7.73, 0.0, 12.67], [-5.8, 4.1, 12.67], [-5.8, 2.73, 14.6], [-7.73, 1.37, 14.6], [-7.73, 0.0, 16.53], [-5.8, 4.1, 16.53], [-5.8, 2.73, 18.46], [-7.73, 1.37, 18.46], [-7.73, 5.45, 20.38], [-5.8, 4.08, 20.42], [-5.79, 2.73, 22.4], [-7.74, 1.38, 22.32], [-7.73, 5.09, 23.86], [-5.79, 3.96, 24.41], [-1.94, 2.33, 7.31], [-3.87, 1.22, 6.7], [-3.86, 0.0, 8.73], [-1.93, 4.1, 8.82], [-1.93, 2.72, 10.76], [-3.86, 1.34, 10.72], [-3.86, 0.0, 12.67], [-1.93, 4.1, 12.67], [-1.93, 2.73, 14.6], [-3.86, 1.37, 14.6], [-3.86, 0.0, 16.53], [-1.93, 4.1, 16.53], [-1.93, 2.73, 18.46], [-3.86, 1.37, 18.46], [-3.86, 5.45, 20.38], [-1.93, 4.08, 20.41], [-1.92, 2.75, 22.4], [-3.85, 1.37, 22.33], [-3.84, 5.08, 23.87], [-1.91, 3.96, 24.45], [-17.39, 2.33, 7.31], [-0.0, 1.22, 6.7], [-0.0, 0.0, 8.73], [-17.39, 4.1, 8.82], [-17.38, 2.72, 10.76], [-19.32, 1.34, 10.72], [0.0, 0.0, 12.67], [-17.39, 4.1, 12.67], [-17.39, 2.73, 14.6], [0.0, 1.37, 14.6], [0.0, 0.0, 16.53], [-17.39, 4.1, 16.53], [-17.39, 2.73, 18.46], [0.0, 1.37, 18.46], [-19.32, 5.45, 20.37], [-17.39, 4.07, 20.41], [-17.38, 2.74, 22.4], [-19.32, 1.37, 22.31], [-19.3, 5.05, 23.8], [-17.37, 3.95, 24.43], [-9.17, 4.68, 44.47], [-12.37, 4.68, 43.24], [-10.74, 1.95, 41.93], [-12.39, 4.68, 39.64], [-10.77, 1.95, 38.37], [-9.14, 4.67, 37.1], [-10.78, 1.94, 34.78], [-9.16, 4.68, 33.51], [-12.36, 4.67, 32.24], [-9.22, 4.65, 29.97], [-12.35, 4.77, 28.6], [-10.71, 2.08, 27.23], [-4.34, 1.95, 44.47], [-7.54, 1.95, 43.24], [-5.91, 4.68, 41.93], [-7.57, 1.94, 39.64], [-5.94, 4.68, 38.37], [-4.31, 1.94, 37.1], [-5.96, 4.68, 34.78], [-4.33, 1.95, 33.51], [-7.53, 1.94, 32.24], [-4.33, 1.98, 29.96], [-7.59, 1.88, 28.71], [-5.94, 4.61, 27.58], [-18.83, 4.68, 44.47], [-2.71, 4.68, 43.24], [-1.08, 1.95, 41.93], [-2.74, 4.68, 39.64], [-1.11, 1.95, 38.37], [-18.8, 4.67, 37.1], [-1.13, 1.94, 34.78], [-18.81, 4.68, 33.51], [-2.7, 4.67, 32.24], [-18.85, 4.61, 29.96], [-2.7, 4.75, 28.65], [-1.08, 2.04, 27.26], [-14.0, 1.95, 44.47], [-17.2, 1.95, 43.24], [-15.57, 4.68, 41.93], [-17.22, 1.94, 39.64], [-15.59, 4.68, 38.37], [-13.97, 1.94, 37.1], [-15.61, 4.68, 34.78], [-13.98, 1.95, 33.51], [-17.19, 1.94, 32.24], [-13.98, 1.99, 29.93], [-17.21, 1.84, 28.69], [-15.59, 4.54, 27.4]], "largest_force_eV_per_A": 0.048}, "run_times": ["structure search with the learned potential PET-MAD and D3 (148 atoms): 294 s on 16 vCPUs (AMD EPYC).", "r²SCAN+rVV10 potentials and edges of a bulk crystal in our DFT code, 2 runs (2 to 3 atoms): 7 to 12 s each on 16 vCPUs (AMD EPYC).", "HSE06 band edges of a bulk crystal in our DFT code, 2 runs (2 to 3 atoms): 4 to 6 s each on 16 vCPUs (AMD EPYC).", "r²SCAN+rVV10 relaxation of a slab in our DFT code, 3 runs (48 to 148 atoms): 70 to 1,039 s each on 16 vCPUs (Intel Xeon).", "r²SCAN+rVV10 single point of a slab in our DFT code, 3 runs (48 to 148 atoms): 47 to 208 s each on 16 vCPUs (Intel Xeon)."]}